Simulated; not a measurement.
{"formula": "Ti2Mn3Ga", "space_group": "P6_3/mmc", "property": "Bader charges", "method": {"name": "r²SCAN, with Bader's analysis of the density", "program": "our DFT code", "known_error": "In our tests on over 100 crystals, our DFT code's and VASP's mean charges of an element differed by 0.01 e in the median, and by about 0.3 e at most, in perchlorates, where our DFT code's match a calculation with all the electrons."}, "notes": ["A Bader charge is not an oxidation state: in a salt it's usually smaller, and in an alloy it also counts how the atoms share the space.", "Our own script averages the atoms' charges, and gives any maximum of the density on a bond between two like atoms of a non-metal or metalloid to those atoms.", "Electrons between the atoms, as in an electride, count as an atom's unless the density has a maximum there.", "The remaining notes are on the crystal's structure and ground state.", "A non-collinear magnetic order, of which none was calculated, may be lower.", "r²SCAN can give a metal moments that are too large, or that the real one lacks, and can choose the wrong order."], "caution": "The crystal's structure or ground state is in some doubt; see the notes after the results.", "structure": {"cell": {"a": 5.008, "c": 8.066}, "sites": [["Ti", "4f", "1/3", "2/3", 0.0685], ["Mn", "6h", 0.8273, 0.6546, 0.25], ["Ga", "2a", 0, 0, 0]], "relaxed_in": "r²SCAN", "starting_structure": "a guess, made by putting other elements into a known structure and scaling its cell"}, "values": {"mean_charges_e": {"Ti": 1.15, "Mn": -0.48, "Ga": -0.86}, "mean_basin_volumes_Å3": {"Ti": 12.0, "Mn": 15.4, "Ga": 17.2}}, "ground_state": {"method": "r²SCAN", "program": "our DFT code", "energy_above_hull_meV_per_atom": 31, "magnetic_order": "antiferromagnetic", "kind_of_order_is_decided_in_this_method": false}, "notes_on_the_results": {"notes": ["The remaining notes are on the crystal's structure and ground state.", "The magnetic order is undecided, since the lowest states are too close to rank with confidence.", "In its magnetic order, a distortion strains the crystal by up to 2.7% and shifts atoms by up to 0.04 Å, which is averaged out in the structure that is given."]}, "run_times": {"this_property": ["Our DFT code, r²SCAN single point with Bader charges (12 atoms, 480 k-points, spin-polarised): 88 s on 16 vCPUs (AMD EPYC)."]}}